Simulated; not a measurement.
{"property": "local vibrational modes of a defect", "host": "β-Ga₂O₃", "formula": "Ga2O3", "defect": "S on a site of O paired with Zn on a site of Ga", "symbol": "S_O–Zn_Ga", "charge": "+3", "space_group_of_the_host": "C2/m", "series": ["Local modes of S on a site of O paired with another defect, in β-Ga₂O₃", "Local modes of S_O–Zn_Ga in β-Ga₂O₃, by charge", "Local modes of S_O–Zn_Ga(+3) across hosts"], "method": "Every value is calculated by DFT, and not measured, in the plane-wave PAW program VASP 6.6.1, and is in the meta-GGA r²SCAN unless it's under another method's name. The cell has 80 sites, on the lattice of r²SCAN in our DFT code, with one mean-value k-point, a cutoff of 500 eV and the PAW files Ga_d_GW, O_GW_new, S_GW and Zn_GW. Its charge has a uniform background, and its forces no correction for that. Each run began with a rough one in PBEsol, from neutral atoms, whose mismatch in charge can set off a BRMIX warning there. The form and spin that it starts from were the lowest at this charge in HSE06, in a search of many sites, shapes and spins in our DFT code, on an earlier build, in which this charge is stable for some Fermi levels. That leaves out states whose carrier spreads into the host's bands. Such a search misses a lower form in about 4% of cases. r²SCAN relaxed that start, and moved the light atom (S#1) by ±0.02 Å along three axes. The other force constants began as the perfect supercell's in r²SCAN, with guessed springs for new bonds. Those that a local mode needs were then calculated, by further moves along it, until at least 95% of it lay along calculated moves. That analysis is by our own code. To compare methods, the screened hybrid HSE06 and the GGAs PBEsol and RPBE were each set to relax the defect in that cell, and to move it there along the highest of those modes, up to three (only the highest of a degenerate set), allowing for a small change in their shape. All keep that one lattice. Each method's own would change its values. There is no dispersion term, spin–orbit coupling, temperature or zero-point expansion of the lattice.", "lab_check": "For modes of heavier atoms, r²SCAN passed a check against 45 measured lines in semiconductors, with none in an oxide. It found no mode for one. Its harmonic values of the rest were 2.0% off on average and 9% at worst, and its changes between defects in one host were 8% off, with the right sign in 269 of the 270 that were over 3%. HSE06 was about 2% off, and PBEsol and RPBE 3 to 4% too low. Over both H and heavier atoms, 45 isotope shifts were 4.6% off. Most of the measured lines were read in abstracts, reviews and tables, and no mode in a gap of the host's bands was among them.", "known_error": "In 95 defects in oxides, nitrides and other crystals with wide gaps, a cell of about twice this size changed local modes by 0.5% on average and 2.6% at most, but for one that relaxed otherwise. A 2×2×2 k-mesh changed those of about 120 defects by 0.2% on average and 3% at most. Harder PAW files at 950 eV changed 115 defects' modes by 0.5% on average and 7% at most. Moving every atom changed three defects' by at most 0.2%. A mode near a band's edge can count as local in one cell and not in another, and one can be missed if it's weakly localised, above all in a gap, or if it lies mostly on a displaced neighbour. Under 1,000 cm⁻¹ HSE06's values, which come from its forces, are now and then rough. ", "definitions": "A local mode here lies outside the perfect crystal's phonon bands (over 1% above their top, or in a gap and 2.5% clear of them), and has at least 30% of its kinetic energy on the light atoms and their neighbours. The defect's other atoms may have modes of their own, which are given apart, and only where they were calculated and lie over 2% above the bands. The point group is that of the atoms within about 3 Å of the defect, to 0.05 Å. Modes that it makes degenerate are given as one, at their mean, since the cell's shape and its k-points can split them, and can lower the point group too. Wavenumbers are harmonic unless they're called anharmonic, and are for each element's commonest isotope. Whether a mode shows in infrared absorption or Raman scattering isn't calculated. A light atom's force constants and own wavenumbers are with every other atom held, along its three principal axes, and aren't lines of a spectrum. Its quartiles are those of the wavenumbers among which its kinetic energy along that axis is shared once all atoms move. Inside the host's bands these are rough, since they rest mostly on the perfect crystal's force constants, and are no sharp lines. A small v is a vacancy.", "structure_in_r²SCAN": {"shape": "One S lies between the sites, with 2 O at 1.58 Å, 1 Zn at 2.29 Å and 1 Ga at 2.39 Å. One Zn lies between the sites, with 4 O at 1.86 to 2.17 Å and 1 S at 2.29 Å. A 6-fold site of Ga is empty, 1.24 Å from the S and 1.09 Å from the Zn. A 4-fold site of O is empty, 1.51 Å from the S and 2.62 Å from the Zn. The two empty sites are 2.01 Å apart. Those two atoms are 2.29 Å apart.", "point_group": "C1, but within 0.15 Å of Cs", "atoms_Å": {"S#1": "0.000 0.000 0.000", "O#2": "-0.430 -1.322 -0.750", "O#3": "-0.430 1.311 -0.768", "Zn#4": "-1.814 0.006 1.401", "Ga#5": "2.376 -0.032 -0.242"}, "largest_force_left_eV/Å": 0.008}, "electrons_in_r²SCAN": {"net_spin_μB": 0, "least_gap_within_one_spin_at_the_k_point_eV": 3.03, "energies_of_other_net_spins_above_it_unrelaxed_eV": {"2 μB": 3.02}}, "top_of_the_host's_phonon_bands_in_r²SCAN": "809 cm⁻¹, from the force constants of a perfect cell of 170 sites. Those lack the long-range field of the longest longitudinal optical waves, which may lie higher, or in a gap. Without that field a gap among the optical bands can also close, and a mode in it then isn't listed.", "local_modes": [{"r²SCAN_wavenumber_cm⁻¹": 906, "degeneracy": 1, "lies": "12% above the host's phonon bands", "shares_of_its_kinetic_energy": {"O#2": 0.44, "S#1": 0.25, "O#3": 0.24}, "moves_for_a_longest_of_1": {"S#1": "0.24 0.09 0.47", "O#2": "-0.33 -0.63 -0.70", "O#3": "-0.25 0.44 -0.55"}, "changes_of_bonds_with_those_moves": {"S#1–O#3": 0.91, "S#1–O#2": 1.32, "S#1–Zn#4": -0.11, "S#1–Ga#5": -0.22}, "isotopes_in_r²SCAN": [{"change": "³⁴S in place of ³²S at S#1", "wavenumber_cm⁻¹": 900, "shift_cm⁻¹": -6.6}], "by_method_cm⁻¹": {"r²SCAN": 906, "HSE06": 952, "PBEsol": 883, "RPBE": 866}, "methods'_range_as_%_of_their_mean": 9.6}, {"r²SCAN_wavenumber_cm⁻¹": 894, "degeneracy": 1, "lies": "10% above the host's phonon bands", "motion": "S#1 moves to and fro between O#3 and O#2, lengthening one distance as it shortens the other: an asymmetric stretch.", "shares_of_its_kinetic_energy": {"O#3": 0.39, "S#1": 0.33, "O#2": 0.2}, "moves_for_a_longest_of_1": {"S#1": "0.04 -0.65 0.08", "O#2": "0.20 0.55 0.42", "O#3": "-0.29 0.73 -0.63"}, "changes_of_bonds_with_those_moves": {"S#1–O#3": 1.57, "S#1–O#2": -1.2}, "isotopes_in_r²SCAN": [{"change": "³⁴S in place of ³²S at S#1", "wavenumber_cm⁻¹": 885, "shift_cm⁻¹": -8.6}], "by_method_cm⁻¹": {"r²SCAN": 894, "HSE06": 943, "PBEsol": 874, "RPBE": 853}, "methods'_range_as_%_of_their_mean": 10.1}], "light_atoms_in_r²SCAN": [{"atom": "S#1", "neighbours_Å": {"O#3": 1.579, "O#2": 1.579, "Zn#4": 2.292, "Ga#5": 2.388}, "principal_axes": [{"axis": "0.00 -1.00 0.00", "force_constant_eV/Å²": 38.4, "own_wavenumber_cm⁻¹": 571, "quartiles_cm⁻¹": [180, 280, 890]}, {"axis": "0.36 0.00 0.93", "force_constant_eV/Å²": 34.7, "own_wavenumber_cm⁻¹": 543, "quartiles_cm⁻¹": [310, 360, 790]}, {"axis": "0.93 0.00 -0.36", "force_constant_eV/Å²": 18.5, "own_wavenumber_cm⁻¹": 396, "quartiles_cm⁻¹": [360, 410, 430]}]}], "bonds_by_method_Å": {"mean from S#1 to O#3 and O#2": {"r²SCAN": 1.579, "HSE06": 1.564, "PBEsol": 1.586, "RPBE": 1.597}}, "host_crystal": {"primitive_cell_Å": ["0.0000 3.0398 0.0000", "-1.3888 0.0000 5.6410", "6.1283 -1.5199 0.0022"], "supercell_matrices": {"80 sites": [[-1, 1, -1], [2, 0, -1], [-3, -1, -1]]}}, "run_times": ["r²SCAN relaxation, force constants and local modes, in VASP, in the small cell (80 atoms): 5,652 s on 16 vCPUs (Intel Xeon).", "HSE06 relaxation and displacements, in VASP, in the small cell (80 atoms): 3,977 s on 32 vCPUs (Intel Xeon).", "PBEsol relaxation and displacements, in VASP, in the small cell (80 atoms): 625 s on 16 vCPUs (AMD EPYC).", "RPBE relaxation and displacements, in VASP, in the small cell (80 atoms): 1,023 s on 16 vCPUs (AMD EPYC).", "r²SCAN single point at another spin, in VASP, in the small cell (80 atoms): 191 s on 16 vCPUs (Intel Xeon)."]}